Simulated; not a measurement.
{"property": "the segregation of a surface solute to a step, and its effect on the step's energy", "crystal": "fcc Rh", "terrace": "(111)", "step": "the B step (close-packed, with a triangular microfacet)", "guest": "Al", "series": ["Solutes at the B step (close-packed, with a triangular microfacet) on Rh(111), by the guest", "Al as a solute at steps, by the surface and its step"], "method": "Plane-wave PAW DFT in VASP 6.6.1, in r²SCAN+rVV10, PBEsol and RPBE, with the datasets Al and Rh (made for PBE), a cutoff of 400 eV and 0.3 eV of first-order Methfessel–Paxton smearing, from which the energies are extrapolated to none. In rVV10, b is 11.95. PBEsol relaxed the atoms, keeping their symmetry, until no force passed 0.020 eV/Å, with rough real-space projectors and 8 k-points in the whole zone. Each method's energy is a single point on that structure, stretched to the method's own bulk lattice, on 18 k-points in PBEsol and as dense a mesh in the others. The runs have no spin. There is no spin–orbit, zero-point or thermal term. No reconstruction was tried, though some real faces and edges have one. The slab is a (332) vicinal face of 81 atoms, about 5 layers thick with its lowest 39 atoms held, whose terraces are 12.3 Å wide. It has one guest in each 8.0 Å along the steps. All sites share that cell and k-mesh, and the single points have a dipole correction.", "definitions": "The guest took the place of one Rh atom in the top layer: in the terrace's middle, in the step's edge, or in its foot, which is the lower terrace's first bare row. It was also added against the step, where the next row would begin, and in each sort of hollow in the terrace's middle. Those slabs have one more Rh atom, which is counted at the bulk metal's energy, as if it came from a kink. Deeper sites, kinks and pairs of guests weren't tried, and any of them may lie lower. The binding is the lowest energy in the terrace's middle less the lowest at the step, so a positive one means that the guest gathers at steps. The ratio of occupancies is the Boltzmann factor of that alone, for dilute guests in equilibrium. The change in the step's energy is for moving one guest from the terraces to each 8.0 Å of step. Distances are PBEsol's, with the edge and the terrace's plane taken at the unrelaxed sites, and neighbours' coordinates are along the step, across it towards the lower terrace, and up from the terrace. A change in the work function is from the clean slab's, is converged only to about 0.04 eV, and is left out where a run's density hadn't settled enough for that.", "known_errors": "This method missed our check against 30 observations of whether a guest gathers at steps, which asked it to beat always guessing steps. The sign of r²SCAN+rVV10's binding was right in 27 of the 29 that it was run on, and PBEsol's and RPBE's in 28 of 30, exactly as many as by that guess. Every wrong sign was that of a binding within about 0.06 eV of zero, and r²SCAN+rVV10's for Fe in Pt compared unlike magnetic states. The test is weak: only two of the observed guests stay on terraces, several were seen as rows and not as single atoms, and it doesn't test the binding's size. Those counts are for our usual k-mesh. On a denser one, r²SCAN+rVV10's binding of S on Cu(100) goes from just under zero to 0.02 eV, which makes that sign wrong too. The cell's size is the largest numerical error that we found. In PBEsol tests of guests on Cu, Mo and Ru, terraces about 1.5 times as wide moved the binding by 0.01 to 0.12 eV, which is 5 to 40% of those over 0.1 eV. From five to seven layers, that of Cu in Mo ranged from 0.30 to 0.35 eV. From five to eight, that of In in Cu fell from 0.13 to 0.09 eV, though on a denser k-mesh only from 0.11 to 0.10. Denser meshes moved four guests' bindings by at most 0.02 eV (17%), but that of S on a thinner slab of Cu(100) from 0.03 to 0.06 eV. For 40 guests on Cu and Ag that we chose for their sensitivity to the mesh, one 1.4 times as dense each way as our usual one moved the bindings by a median of 0.03 eV and by at most 0.05 eV, and those over 0.1 eV by 4 to 30%. On Al, a mesh 1.7 times as dense each way as our usual one moved them by up to 0.05 eV, which took that of Ag from 0.25 to 0.20 eV (20%). Relaxing in each method moved those of In and O on Cu, which have no spin, by under 0.01 eV (5%). In r²SCAN+rVV10 it lowered that of Mo in Cu, whose moment differs between methods, by 0.03 eV (19%). Randomly moved starts found no lower site in four cases.", "binding_to_the_step_eV": {"r²SCAN+rVV10": 0.19, "PBEsol": 0.21, "RPBE": 0.1}, "agreement": "The methods agree on its sign, and their range is 63% of their mean.", "energies_relative_to_that_in_the_terrace_eV": {"in the edge": {"r²SCAN+rVV10": -0.19, "PBEsol": -0.21, "RPBE": -0.1}, "in the foot": {"r²SCAN+rVV10": 0.18, "PBEsol": 0.23, "RPBE": 0.08}, "added against the step": {"r²SCAN+rVV10": 0.32, "PBEsol": 0.27, "RPBE": 0.39}, "added on the terrace": {"r²SCAN+rVV10": 1.2, "PBEsol": 1.2, "RPBE": 1.19}}, "lowest_at_the_step": {"r²SCAN+rVV10": "in the edge", "PBEsol": "in the edge", "RPBE": "in the edge"}, "check_of_the_k_mesh": "On the relaxations' mesh, which is about 1.5 times as coarse each way, PBEsol's binding changes by +11 meV (5%), and its energies relative to the terrace by up to 32 meV. The values' own mesh usually errs by much less.", "log10_of_the_ratio_of_the_best_step_site's_occupancy_to_the_best_terrace_site's": {"25 °C": {"r²SCAN+rVV10": 3.3, "PBEsol": 3.5, "RPBE": 1.8}, "200 °C": {"r²SCAN+rVV10": 2.1, "PBEsol": 2.2, "RPBE": 1.1}, "400 °C": {"r²SCAN+rVV10": 1.4, "PBEsol": 1.6, "RPBE": 0.8}}, "change_in_the_step's_energy_at_this_coverage_meV_per_ang": {"r²SCAN+rVV10": -24, "PBEsol": -26, "RPBE": -13}, "clean_step_energy_from_thicker_slabs_meV_per_ang": {"r²SCAN+rVV10": 191, "PBEsol": 195, "RPBE": 148}, "sites": [{"site": 1, "place": "in the terrace", "nearest_atoms": "6 Rh of the terrace at 2.66 to 2.68 Å and 3 Rh beneath the surface at 2.67 to 2.69 Å", "above_the_terrace's_plane_ang": 0.01, "energy_relative_to_that_in_the_terrace_eV": {"r²SCAN+rVV10": 0.0, "PBEsol": 0.0, "RPBE": 0.0}, "neighbours_from_the_guest_ang": ["Rh 1.34 -2.30 -0.05", "Rh -1.34 -2.30 -0.05", "Rh 1.32 0.75 -2.19", "Rh -1.32 0.75 -2.19", "Rh 1.33 2.31 -0.07", "Rh -1.33 2.31 -0.07", "Rh 2.67 -0.02 -0.06", "Rh -2.67 -0.02 -0.06", "Rh 0.00 -1.55 -2.20"]}, {"site": 2, "place": "in the edge", "nearest_atoms": "1 Rh beneath the surface at 2.55 Å, 2 Rh of the foot at 2.59 Å, 2 Rh of the terrace at 2.61 Å and 2 Rh of the edge at 2.66 Å", "beyond_the_edge_ang": -0.12, "above_the_edge_ang": -0.12, "energy_relative_to_that_in_the_terrace_eV": {"r²SCAN+rVV10": -0.19, "PBEsol": -0.21, "RPBE": -0.1}, "neighbours_from_the_guest_ang": ["Rh 0.00 -1.44 -2.11", "Rh -1.33 0.92 -2.03", "Rh 1.33 0.92 -2.03", "Rh -1.34 -2.24 0.05", "Rh 1.34 -2.24 0.05", "Rh 2.66 0.01 0.03", "Rh -2.66 0.01 0.03"]}, {"site": 3, "place": "in the foot", "nearest_atoms": "2 Rh of the edge at 2.57 Å, 2 Rh of the terrace at 2.64 Å, 5 Rh beneath the surface at 2.68 to 2.75 Å and 2 Rh of the foot at 2.68 Å", "beyond_the_edge_ang": 0.82, "above_the_edge_ang": -2.12, "energy_relative_to_that_in_the_terrace_eV": {"r²SCAN+rVV10": 0.18, "PBEsol": 0.23, "RPBE": 0.08}, "neighbours_from_the_guest_ang": ["Rh 1.31 -0.93 2.01", "Rh -1.31 -0.93 2.01", "Rh 1.33 2.28 -0.10", "Rh -1.33 2.28 -0.10", "Rh 1.33 0.68 -2.22", "Rh -1.33 0.68 -2.22", "Rh 2.68 -0.02 -0.03", "Rh -2.68 -0.02 -0.03", "Rh 1.33 -2.38 -0.09", "Rh -1.33 -2.38 -0.09", "Rh 0.00 -1.61 -2.22"]}, {"site": 4, "place": "added against the step", "nearest_atoms": "1 Rh of the foot at 2.43 Å, 2 Rh of the terrace at 2.54 Å and 2 Rh of the edge at 2.58 Å", "beyond_the_edge_ang": 2.13, "above_the_edge_ang": -0.23, "energy_relative_to_that_in_the_terrace_eV": {"r²SCAN+rVV10": 0.32, "PBEsol": 0.27, "RPBE": 0.39}, "neighbours_from_the_guest_ang": ["Rh 0.00 -1.39 -1.99", "Rh -1.34 0.98 -1.92", "Rh 1.34 0.98 -1.92", "Rh -1.34 -2.20 0.16", "Rh 1.34 -2.20 0.16"]}, {"site": 5, "place": "added on the terrace, in an hcp hollow", "nearest_atoms": "3 Rh of the terrace at 2.41 Å", "above_the_terrace's_plane_ang": 1.75, "energy_relative_to_that_in_the_terrace_eV": {"r²SCAN+rVV10": 1.2, "PBEsol": 1.2, "RPBE": 1.19}, "change_in_the_work_function_eV": {"PBEsol": -0.35}, "neighbours_from_the_guest_ang": ["Rh -1.40 -0.82 -1.78", "Rh 1.40 -0.82 -1.78", "Rh 0.00 1.62 -1.78"]}, {"site": 6, "place": "added on the terrace, in an fcc hollow", "nearest_atoms": "3 Rh of the terrace at 2.42 to 2.43 Å", "above_the_terrace's_plane_ang": 1.81, "energy_above_this_place's_lowest_in_the_relaxations_eV": {"PBEsol": 0.1}}], "clean_slab_in_PBEsol": {"work_function_eV": 5.08, "atom_of_the_terrace": {"neighbours_within_3.2_ang": 9, "filled_d_states'_centre_relative_to_the_Fermi_level_eV": -2.54}, "atom_of_the_foot": {"neighbours_within_3.2_ang": 11, "filled_d_states'_centre_relative_to_the_Fermi_level_eV": -2.91}, "atom_of_the_edge": {"neighbours_within_3.2_ang": 7, "filled_d_states'_centre_relative_to_the_Fermi_level_eV": -2.35}}, "bulk_lattices_ang": {"r²SCAN+rVV10": {"a": 3.795}, "PBEsol": {"a": 3.774}, "RPBE": {"a": 3.848}}, "doubts": ["This metal is nearly magnetic, and spin wasn't tried, so r²SCAN+rVV10's values may not be of its lowest state."], "run_times": ["r²SCAN+rVV10 fit of a bulk lattice, in VASP (1 atoms): 94 s on 16 vCPUs (AMD EPYC).", "PBEsol fit of a bulk lattice, in VASP (1 atoms): 28 s on 16 vCPUs (Intel Xeon).", "RPBE fit of a bulk lattice, in VASP (1 atoms): 28 s on 16 vCPUs (AMD EPYC).", "PBEsol relaxation of a slab, in VASP (27 atoms): 753 s on 16 vCPUs (AMD EPYC).", "PBEsol relaxation of a slab, in VASP, 6 runs (81 to 82 atoms): 650 to 1,184 s each on 32 vCPUs (AMD EPYC).", "PBEsol single point of a slab, in VASP, 7 runs (81 to 82 atoms): 611 to 1,202 s each on 32 vCPUs (AMD EPYC, Intel Xeon).", "r²SCAN+rVV10 single point of a slab, in VASP, 5 runs (81 to 82 atoms): 1,355 to 2,979 s each on 32 vCPUs (AMD EPYC, Intel Xeon).", "RPBE single point of a slab, in VASP, 5 runs (81 to 82 atoms): 991 to 1,336 s each on 32 vCPUs (AMD EPYC, Intel Xeon)."]}